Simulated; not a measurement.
{"property": "how strain changes a point defect's energies", "host": "wurtzite GaN", "formula": "GaN", "defect": "F on a site of N paired with Ge on a site of Ga", "symbol": "F_N–Ge_Ga", "method": "Plane-wave PAW DFT, in a supercell of 156 sites with one k-point away from Γ, Gaussian smearing of 0.01 eV and no symmetry, at 0 K and without vibrations, dispersion or spin–orbit coupling. Each charge starts from its own lowest site, structure and spin, which a search of many sites, rebonded shapes and random moves had found in r²SCAN and HSE06, without strain and with an older build. HSE06 relaxed the atoms to 0.005 eV/Å without strain, and to 0.01 at each strain of the series. DD-r²SCAN and r²SCAN each moved the atoms again, without strain. Each method has its own lattice and elastic constants, and its cutoff's middle is 510 eV in HSE06, 570 eV in DD-r²SCAN and 570 eV in r²SCAN. DD-r²SCAN is a dielectric-dependent global hybrid on r²SCAN, whose 18.4% of exact exchange is the inverse of r²SCAN's optical permittivity. G₀W₀ gives only the slope of the host's gap, on r²SCAN's orbitals and lattice and among 6×6×2 k-points, and warned that its gap or screening isn't converged. Each relaxed cell was searched for lower electronic states. A strained one starts from the unstrained structure and magnetic order, so another form may come lower under strain. Dipoles come from the stress less the perfect supercell's, averaged over the defect's own symmetry. Charged formation energies have Kumagai and Oba's correction, with r²SCAN's static permittivity and its slope in the strain. Their dipoles take the band edge's own slope, in place of the program's estimated offset.", "known_error": "Against measurements, and as a share of their mean size, HSE06 missed the volumes of 12 dopants in Si, Ge, GaAs and diamond by 20% on average, the pressure shifts of 16 levels in Si, Ge, GaAs and InP by 19%, and the traceless dipoles of 6 defects in Si and diamond by 26%, with every clear sign right. Most of those levels' shifts are largely the band's own. No other host was checked, and so no oxide or nitride.", "definitions": "Strain and stress are positive in tension. The conventional cell's a lies along x and its b in the plane of x and y, and tensors are listed as xx, yy, zz, yz, xz and xy. The elastic dipole is minus the formation energy's slope in the strain, with the atoms' chemical potentials fixed. The relaxation volume is that energy's slope in the pressure, where 1 Å³ is 6.24 meV/GPa. It's the crystal's change of volume at a fixed number of sites. An atom's listed neighbours are only its nearest, and may leave out bonds that are over about a tenth longer. A charged defect's values depend on where its electrons go, and have the Fermi level tied to the valence band's top unless they name the conduction band. Where a strain splits either edge, dipoles and slopes take its mean, while the series takes the highest valence state and the lowest conduction one. Under biaxial strain the crystal is a film on the named plane with a free face, and under uniaxial stress a bar along the named direction with free sides, both by linear elasticity. Slopes are for the printed orientation under each equivalent plane or direction. The series takes at each sign the one that lowers the energy most, as if the defect could turn. Each charge is oriented and turned by itself, so the difference of two charges' printed slopes needn't be a level's. The values hold only for the printed form and its copies under the host's symmetry. Any form on an unlike site or along an unlike bond (basal instead of along c, or the reverse) wasn't strained, though it can lie close in energy and have slopes of the other sign.", "notes": ["At the charge +3: In the search this pair lay above its separated parts at every Fermi level, so it isn't bound, and would last only while they can't move."], "host_crystal": {"space_group": "P6_3mc", "a_b_c_Å": {"HSE06": [3.185, 3.185, 5.178], "DD-r²SCAN": [3.171, 3.171, 5.157], "r²SCAN": [3.184, 3.184, 5.184]}, "volume_per_atom_Å3": {"HSE06": 11.37, "DD-r²SCAN": 11.23, "r²SCAN": 11.38}, "bulk_modulus_GPa": {"HSE06": 199, "DD-r²SCAN": 209, "r²SCAN": 196}, "elastic_constants_in_HSE06_GPa": {"C11": 368, "C12": 134, "C13": 96, "C33": 402, "C44": 101, "C66": 117}, "band_gap_eV": {"HSE06": 3.22, "DD-r²SCAN": 3.81, "r²SCAN": 2.37}, "gap_under_pressure_meV_per_GPa": {"HSE06": 38.6, "DD-r²SCAN": 37.6, "r²SCAN": 35.7, "G₀W₀": 46.2}, "dipole_to_add_per_unit_charge_for_the_conduction_band_in_HSE06_eV": [5.9, 5.9, 11.2, 0.0, 0.0, 0.0]}, "states": [{"charge": 3, "net_spin_μB": 0, "structure_in_HSE06": {"point_group_within_0.1_Å": "m", "in_words": "One F has 1 Ge at 1.98 Å and 2 Ga at 2.33 Å, and lies 0.22 Å from a site of N, which in the perfect crystal has 4 neighbours at a mean 1.95 Å. One Ge has 3 N at 1.82 to 1.83 Å and 1 F at 1.98 Å, and lies 0.25 Å from a site of Ga, which in the perfect crystal has 4 neighbours at a mean 1.95 Å. The host's other largest moves are Ga by 0.39 Å, Ga by 0.31 Å and Ga by 0.31 Å.", "nearest_atoms_Å": ["Ge 0.00 0.94 0.31", "F 0.00 -0.94 -0.31", "N -1.54 1.60 -0.39", "N 1.54 1.59 -0.38", "N 0.00 0.72 2.13", "Ga 1.85 -2.20 0.33", "Ga -1.85 -2.20 0.33", "Ga 0.00 -1.14 -2.74"]}, "Bader_charges_and_volumes_in_HSE06": "F -0.83 e and 12.7 Å³; Ge +2.16 e and 8.7 Å³; the perfect host's Ga +1.69 e and 9.1 Å³; the perfect host's N -1.69 e and 13.7 Å³", "elastic_dipole_eV": {"HSE06": [13.6, 14.2, 4.5, 0.4, 0.0, 0.0], "DD-r²SCAN": [13.7, 14.3, 4.1, 0.4, 0.0, 0.0], "r²SCAN": [14.3, 14.9, 4.5, 0.4, 0.0, 0.0]}, "relaxation_volume_Å3": {"HSE06": 8.7, "DD-r²SCAN": 8.2, "r²SCAN": 9.2}, "relaxation_volume_with_the_Fermi_level_at_the_conduction_band_Å3": {"HSE06": 27.2, "DD-r²SCAN": 26.3, "r²SCAN": 26.3}, "slopes_of_the_formation_energy": {"meV_per_%_of_biaxial_strain": {"(0 0 1)": {"HSE06": -257, "DD-r²SCAN": -260, "r²SCAN": -271}}, "meV_per_%_of_strain_under_uniaxial_stress": {"[1 0 0]": {"HSE06": -83, "DD-r²SCAN": -83, "r²SCAN": -87}, "[1 1 0], [0 1 0]": {"HSE06": -89, "DD-r²SCAN": -90, "r²SCAN": -94}}}}, {"charge": 1, "net_spin_μB": 0, "structure_in_HSE06": {"point_group_within_0.1_Å": "m", "in_words": "One F lies between the sites, with 3 Ga at 2.02 to 2.04 Å. One Ge has 3 N at 1.97 Å, and lies on a site of Ga, which in the perfect crystal has 4 neighbours at a mean 1.95 Å. A site of N, which in the perfect crystal has 4 neighbours at a mean 1.95 Å, is empty, with 1 Ge at 1.85 Å and 3 Ga at 2.13 to 2.22 Å from its middle.", "nearest_atoms_Å": ["Ge -1.24 0.72 0.55", "F 0.98 -0.57 -0.46", "N -1.38 2.59 -0.05", "N -2.93 -0.10 -0.05", "N -1.39 0.80 2.51", "Ga 0.29 -0.17 -2.31", "Ga 0.29 -2.18 0.59", "Ga 2.02 0.84 0.59"]}, "Bader_charges_and_volumes_in_HSE06": "F -0.86 e and 10.6 Å³; Ge +1.15 e and 15.0 Å³", "elastic_dipole_eV": {"HSE06": [10.5, 7.4, 3.5, 1.2, -2.1, -2.7], "DD-r²SCAN": [10.8, 7.4, 3.3, 1.3, -2.3, -2.9], "r²SCAN": [10.9, 7.8, 3.7, 1.2, -2.1, -2.7]}, "relaxation_volume_Å3": {"HSE06": 5.7, "DD-r²SCAN": 5.5, "r²SCAN": 6.1}, "relaxation_volume_with_the_Fermi_level_at_the_conduction_band_Å3": {"HSE06": 11.9, "DD-r²SCAN": 11.5, "r²SCAN": 11.8}, "slopes_of_the_formation_energy": {"meV_per_%_of_biaxial_strain": {"(0 0 1)": {"HSE06": -162, "DD-r²SCAN": -165, "r²SCAN": -169}}, "meV_per_%_of_strain_under_uniaxial_stress": {"[1 0 0], [0 1 0]": {"HSE06": -76, "DD-r²SCAN": -78, "r²SCAN": -78}, "[1 1 0]": {"HSE06": -14, "DD-r²SCAN": -11, "r²SCAN": -16}}}}], "levels": [{"transition": "(+3/+1)", "above_the_valence_band_eV": {"HSE06": 1.48, "DD-r²SCAN": 1.67, "r²SCAN": 0.88}, "growth_of_its_distance_from_the_valence_band_meV_per_GPa": {"HSE06": -9, "DD-r²SCAN": -9, "r²SCAN": -10}, "growth_of_its_distance_from_the_conduction_band_meV_per_GPa": {"HSE06": 48, "DD-r²SCAN": 46, "r²SCAN": 45}}], "agreement_of_the_methods": "Each of the defect's volumes and slopes has 3 methods. Of the 12 that aren't close to zero, they agree on every sign, and their range is a median 5% of the largest size. They agree on the order of the charges' volumes.", "series_in_HSE06": {"hydrostatic_pressure": {"volume_change_%": [-1.5, 0.0, 1.5], "pressure_GPa": [3.09, 0.0, -2.88], "band_gap_eV": [3.341, 3.225, 3.11], "charge_+3": {"change_in_formation_energy_meV": [162, 0, -162], "the_same_at_the_conduction_band_meV": [510, 0, -507], "mean_distance_from_F_to_its_1_nearest_Ge_Å": [1.983, 1.977, 1.968], "mean_distance_from_Ge_to_its_3_nearest_N_Å": [1.814, 1.822, 1.829]}, "charge_+1": {"change_in_formation_energy_meV": [106, 0, -108], "the_same_at_the_conduction_band_meV": [222, 0, -223], "mean_distance_from_F_to_its_3_nearest_Ga_Å": [2.022, 2.035, 2.048], "mean_distance_from_Ge_to_its_3_nearest_N_Å": [1.957, 1.968, 1.979]}, "(+3/+1)_above_the_valence_band_eV": [1.45, 1.478, 1.505]}, "biaxial_strain_on_(0 0 1)": {"strain_%": [-2.0, -1.0, 0.0, 1.0, 2.0], "stress_GPa": [-9.77, -4.71, 0.0, 4.37, 8.4], "volume_change_per_unit_strain": 1.52, "band_gap_eV": [3.321, 3.282, 3.225, 3.094, 2.944], "rise_of_the_valence_top_beyond_its_mean_slope_meV": [15, 4, 0, 62, 137], "charge_+3": {"change_in_formation_energy_meV": [528, 262, 0, -82, -144], "the_same_at_the_conduction_band_meV": [816, 433, 0, -475, -987], "mean_distance_from_F_to_its_1_nearest_Ge_Å": [1.983, 1.982, 1.977, 1.966, 1.952], "mean_distance_from_Ge_to_its_3_nearest_N_Å": [1.808, 1.815, 1.822, 1.829, 1.836]}, "charge_+1": {"change_in_formation_energy_meV": [264, 149, 0, -113, -234], "the_same_at_the_conduction_band_meV": [360, 206, 0, -244, -515], "mean_distance_from_F_to_its_3_nearest_Ga_Å": [2.023, 2.028, 2.035, 2.045, 2.057], "mean_distance_from_Ge_to_its_3_nearest_N_Å": [1.943, 1.956, 1.968, 1.979, 1.99]}, "(+3/+1)_above_the_valence_band_eV": [1.346, 1.421, 1.478, 1.462, 1.433]}, "uniaxial_stress_along_[1 0 0]_unless_another_is_named": {"strain_%": [-1.0, 0.0, 1.0], "stress_GPa": [-3.15, 0.0, 3.02], "volume_change_per_unit_strain": 0.52, "band_gap_eV": [3.206, 3.225, 3.166], "rise_of_the_valence_top_beyond_its_mean_slope_meV": [39, 0, 36], "charge_+3": {"direction": ["[1 0 0]", null, "[1 1 0]"], "change_in_formation_energy_meV": [197, 0, 11], "the_same_at_the_conduction_band_meV": [140, 0, -166], "mean_distance_from_F_to_its_1_nearest_Ge_Å": [1.984, 1.977, 1.974], "mean_distance_from_Ge_to_its_3_nearest_N_Å": [1.818, 1.822, 1.823]}, "charge_+1": {"direction": ["[1 1 0]", null, "[1 0 0]"], "change_in_formation_energy_meV": [50, 0, -47], "the_same_at_the_conduction_band_meV": [31, 0, -106], "mean_distance_from_F_to_its_3_nearest_Ga_Å": [2.027, 2.035, 2.036], "mean_distance_from_Ge_to_its_3_nearest_N_Å": [1.964, 1.968, 1.971]}, "(+3/+1)_above_the_valence_band_eV": [1.405, 1.478, 1.449]}}, "run_times": ["HSE06 relaxation and search for lower states of the perfect supercell, in the DFT code (156 atoms): 30 s on one H200.", "HSE06 relaxation and search for lower states, in the DFT code, 2 runs (156 atoms): 30 to 32 s each on one H100.", "HSE06 relaxations and searches for lower states under strain of the perfect supercell, in the DFT code, 3 runs (156 atoms): 46 to 88 s each on one H200.", "HSE06 relaxations and searches for lower states under strain of the perfect supercell, in the DFT code (156 atoms): 52 s on one H100.", "HSE06 relaxations and searches for lower states under strain, in the DFT code, 2 runs (156 atoms): 188 to 199 s each on one H100.", "DD-r²SCAN relaxation and search for lower states of the perfect supercell, in the DFT code (156 atoms): 40 s on one H200.", "DD-r²SCAN relaxation and search for lower states, in the DFT code, 2 runs (156 atoms): 38 to 50 s each on one H100.", "r²SCAN relaxation and search for lower states of the perfect supercell, in the DFT code (156 atoms): 181 s on 8 vCPUs (AMD EPYC).", "r²SCAN relaxation and search for lower states, in the DFT code, 2 runs (156 atoms): 182 to 240 s each on 8 vCPUs (AMD EPYC 9755)."]}